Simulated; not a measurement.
{"property": "migration barrier, by several methods", "host": "La2O3", "host_structure": "hexagonal", "defect": "vacancy of O", "charge": 2, "unpaired_electrons": 0, "definition": "One hop of an atom of O into the fully charged vacancy, over the shortest distance between two sites of that element (in r²SCAN's perfect crystal, 2.89 Å), counted from the lower of its two ends. It had one elastic band, and no other path or form was sought, so it needn't be the barrier to long-range diffusion. That charge needn't be the stable one. This hop joins two 4-fold coordinated sites. This hop runs at 52° to the c axis, which lies along z. That element also has another sort of site, where the vacancy's energy isn't compared here.", "in_every_method": "The structures are r²SCAN's, in fixed supercells on the host's r²SCAN lattice, and the other methods' values are at those. A method shares the doubts of those that it builds on. There is no zero-point, thermal or spin–orbit term, and the two functionals have no added dispersion term. The supercells have no spin polarisation. A charged cell has a uniform background, and no correction, which would nearly cancel in a barrier.", "check_against_measurements": "The measured barriers were in cubic halides, LiH, MgO and SrTiO₃, and all but one were under 1 eV, so they say little of other oxides, nitrides or higher charges, whose errors may be several times as large.", "methods": [{"method": "r²SCAN", "program": "dft", "how": "Plane-wave PAW DFT at 520 eV, in 240 sites. The structures were relaxed with Γ alone, and the value is from single points with one mean-value k-point.", "known_error": "It missed 18 measured barriers of vacancies in simple salts and oxides by 0.10 eV on average (at worst 0.34 too low).", "barrier_eV": 0.69, "energies_of_the_band's_images_as_relaxed_eV": [0.0, 0.11, 0.5, 0.69, 0.5, 0.11, 0.0]}, {"method": "HSE06", "program": "dft", "how": "r²SCAN's value, plus the change from r²SCAN to HSE06 in self-consistent single points, in 90 sites at 520 eV with 2×2×2 k-points.", "known_error": "It missed 18 measured barriers of vacancies in simple salts and oxides by 0.12 eV on average (at worst 0.38 too low).", "barrier_eV": 0.71}, {"method": "RPA+ on r²SCAN's orbitals", "program": "dft", "how": "r²SCAN's value, plus the change from r²SCAN to exact exchange with random-phase correlation and a local short-range correction, evaluated once on r²SCAN's orbitals. That is for the whole cell of 90 sites at 500 eV, without the cores' correlation, at the one k-point (½, ½, 0).", "known_error": "It missed 18 measured barriers of vacancies in simple salts and oxides by 0.09 eV on average (at worst 0.33 too low). Another k-point moved its change by up to 0.24 eV in a test with a small gap, and by 0.03 or less in four others.", "barrier_eV": 0.79, "each_run_with_its_scf": ["30.4 minutes on 32 vCPUs, with 26 GiB", "32.2 minutes on 32 vCPUs, with 26 GiB"]}, {"method": "RPA+ on HSE06's orbitals", "program": "dft", "how": "HSE06's value, plus the change from HSE06 to exact exchange with random-phase correlation and a local short-range correction, evaluated once on HSE06's orbitals. That is for the whole cell of 90 sites at 500 eV, without the cores' correlation, at the one k-point (½, ½, 0).", "known_error": "It missed 18 measured barriers of vacancies in simple salts and oxides by 0.09 eV on average (at worst 0.34 too low). Other k-points moved its change by up to 0.05 eV in five hops in Si and Ge.", "barrier_eV": 0.78, "each_run_with_its_scf": ["39.8 minutes on 32 vCPUs, with 42 GiB", "38.8 minutes on 32 vCPUs, with 42 GiB"]}, {"method": "CCSD(T) embedded in RPA+", "program": "dft", "how": "The value in RPA+ on HSE06's orbitals, plus the change when coupled cluster with singles, doubles and perturbative triples replaces it for 56 electrons on and around 3 O and 4 La, in the same cell and at the same k-point. It keeps about 8 to 11 virtual natural orbitals for each occupied one, with an MP2 correction for more. The rest of the crystal stays in RPA+.", "known_error": "It missed 18 measured barriers of vacancies in simple salts and oxides by 0.09 eV on average (at worst 0.34 too low). A larger region or more virtual orbitals moved it by up to 0.03 eV in five simple closed-shell hops.", "barrier_eV": 0.81, "each_run_with_its_scf_and_rpa": ["94.5 minutes on 32 vCPUs, with 42 GiB", "80.5 minutes on 32 vCPUs, with 42 GiB"]}], "warnings_in_those_runs": {"correlation_precision": "With these settings, the correlated method runs partly below double precision."}, "structures": {"about": "r²SCAN's places in the smaller cell, in Å, of the atoms near the change, at the minimum and then at the saddle, where like atoms are paired by nearness. A star marks CCSD(T)'s region.", "unit_cell_ang": [[3.936, 0.0, 0.0], [-1.968, 3.408, 0.0], [0.0, 0.0, 6.124]], "supercell_ang": [[-5.904, 10.225, 0.0], [-5.904, -10.225, 0.0], [0.0, 6.817, 12.248]], "atoms": ["O* 0.00 0.00 0.00 → -0.83 -0.46 -0.73", "La* 0.27 0.16 -2.38 → 0.24 0.14 -2.56", "La* -1.80 -1.04 1.11 → -1.88 -1.08 1.11", "La* 2.10 -1.03 0.80 → 2.16 -1.08 0.82", "La* 0.15 2.33 0.80 → 0.14 2.40 0.81", "O* 2.15 -1.04 -1.63 → 2.11 -0.98 -1.59", "O* 0.17 2.38 -1.63 → 0.20 2.33 -1.60", "O -3.61 0.00 0.00 → -3.75 0.04 0.15", "O -1.80 -3.12 0.00 → -1.84 -3.27 0.14", "O 0.15 -2.17 2.33 → 0.20 -2.09 2.28", "O -1.80 1.22 2.33 → -1.71 1.22 2.29", "O 2.02 1.17 2.28 → 1.89 1.09 2.17"]}, "run_times": ["r²SCAN relaxation of the crystal, in the DFT code (5 atoms): 18 s on 16 vCPUs (AMD EPYC).", "r²SCAN relaxation, in the DFT code, 4 runs (89 to 239 atoms): 26 to 99 s each on 16 vCPUs (AMD EPYC).", "r²SCAN elastic band, in the DFT code, 2 runs (89 to 239 atoms): 71 to 246 s each on 32 vCPUs (AMD EPYC).", "r²SCAN single point, in the DFT code, 4 runs (89 to 239 atoms): 41 to 128 s each on 16 vCPUs (AMD EPYC).", "HSE06 single point, in the DFT code, 2 runs (89 atoms): 178 to 427 s each on 16 vCPUs (AMD EPYC).", "RPA+ single point on r²SCAN's orbitals, in the DFT code, 2 runs (89 atoms): 1,823 to 1,932 s each on 32 vCPUs (AMD EPYC).", "RPA+ single point on HSE06's orbitals, in the DFT code, 2 runs (89 atoms): 2,332 to 2,392 s each on 32 vCPUs (AMD EPYC).", "CCSD(T) within RPA+ single point on HSE06's orbitals, in the DFT code, 2 runs (89 atoms): 4,832 to 5,674 s each on 32 vCPUs (AMD EPYC)."]}